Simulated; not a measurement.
{"formula": "Y4MnSe7", "space_group": "Cm", "property": "surface energy and band edges", "of": {"face": "(0 0 1)", "terminations": ["Se, with Y at 0.14 Å beneath it as cut", "Se, with Mn at 0.81 Å beneath it as cut"]}, "method": {"name": "r²SCAN+rVV10 on a slab", "program": "dft"}, "notes": ["The cut breaks 11.7 Y–Se (2.98 to 3.50 Å) and 3.9 Mn–Se (2.63 Å) bonds per nm², for the two new faces together.", "The slab's two sides differ, so its energy and stress are their means, and any pair of numbers is in the order of the terminations.", "The slab is bare and stoichiometric. A learned potential (PET-OMat) chose its cut.", "The remaining notes are on the crystal's structure and ground state.", "Without a U, the gap in r²SCAN+rVV10 of a compound with moments on an open d shell can be several times too narrow.", "r²SCAN+rVV10 can choose the wrong magnetic order, or give one to a crystal that really has none."], "caution": "Some of these results are doubtful; see the notes after them.", "values": {"mean_surface_energy_J_per_m2": null, "ionisation_energy_eV": null, "electron_affinity_eV": null}, "structure": {"cell": {"a": 13.043, "b": 3.947, "c": 11.974, "beta": 105.32}, "sites": [["Y", "2a", 0, 0, 0], ["Y", "2a", 0.121, 0, 0.4387], ["Y", "2a", 0.307, 0, 0.2], ["Y", "2a", 0.6928, 0, 0.794], ["Mn", "2a", 0.8901, 0, 0.5827], ["Se", "2a", 0.0354, 0, 0.7819], ["Se", "2a", 0.2757, 0, 0.6528], ["Se", "2a", 0.3383, 0, 0.9529], ["Se", "2a", 0.5096, 0, 0.5215], ["Se", "2a", 0.6612, 0, 0.0563], ["Se", "2a", 0.7516, 0, 0.3659], ["Se", "2a", 0.967, 0, 0.2224]], "relaxed_in": "r²SCAN+rVV10", "starting_structure": "a guess, made by putting other elements into another crystal's structure, and relaxing or resizing it with learned potentials", "slab": {"atoms": 48, "thickness_A": 23.1, "surface_cell": {"a": 6.81, "b": 7.89, "gamma": 106.8}}}, "ground_state": {"method": "r²SCAN+rVV10", "program": "dft", "energy_above_hull_meV_per_atom": 22, "magnetic_order": "antiferromagnetic"}, "notes_on_the_results": {"notes": ["As cut, the slab has an electric field inside, from a polar cut or from charge that passes between its sides, and it wasn't relaxed. Another termination of this face needn't have one. Such a field tilts a slab's levels, and makes its energy depend on its thickness. So its figures are unreliable, and none is given as a value."], "on_the_method": {"known_error": "None applies, since it gives no value."}}, "run_times": {"this_property": ["The learned potential PET-OMat, first guess at the structure, which DFT may not use (24 atoms): 9 s on 4 vCPUs (AMD EPYC).", "The learned potential PET-OMat, screening and relaxations of candidate slabs, 4 runs (at most 96 atoms): from 92 s (1 face) to 7.1 min (13 faces) on 16 vCPUs, summing to 12 min.", "r²SCAN+rVV10 single point, 19 runs (spin-polarised): from 38 s (24 atoms, 56 k-points) to 47 min (48 atoms, 56 k-points, cell with vacuum) on 16 vCPUs, summing to 2.9 h.", "r²SCAN+rVV10 single point, 5 runs (spin-polarised, cell with vacuum): from 5.8 min (120 atoms, 21 k-points) to 25 min (120 atoms, 28 k-points) on 32 vCPUs, summing to 66 min.", "r²SCAN+rVV10 relaxation in a fixed cell, 3 runs (72 atoms, 6 k-points, spin-polarised, cell with vacuum): from 3.1 min (7 steps) to 7.9 min (11 steps) on 16 vCPUs (AMD EPYC), summing to 17 min.", "r²SCAN+rVV10 relaxation in a fixed cell, 3 runs (spin-polarised, cell with vacuum): from 3.8 min (72 atoms, 15 k-points, 5 steps) to 30 min (120 atoms, 15 k-points, 9 steps) on 32 vCPUs, summing to 40 min.", "r²SCAN+rVV10 single point with band energies, 3 runs (spin-polarised): from 16 s (24 atoms, 18 k-points, bands at 1 k-point) to 26 min (120 atoms, 8 k-points, bands at 11 k-points, cell with vacuum) on 16 vCPUs, summing to 27 min.", "HSE06 single point with band energies (24 atoms, 18 k-points, bands at 3 k-points, spin-polarised): 68 s on 32 vCPUs (AMD EPYC).", "PBEsol+U single point (24 atoms, 6 k-points, spin-polarised): 23 s on 4 vCPUs (AMD EPYC).", "HSE06 single point (24 atoms, 18 k-points, spin-polarised): 75 s on 32 vCPUs (AMD EPYC).", "HSE06 single point (72 atoms, 3 k-points, spin-polarised, cell with vacuum): 24 min on 16 vCPUs (Intel Xeon).", "Together these used 125 vCPU-hours.", "These runs were for 6 cuts of its faces together."]}}